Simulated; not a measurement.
{"property": "nucleation of a metal on a surface: a small cluster, flat against heaped", "metal": "Pd", "atoms": 2, "substrate": "bare α-Al₂O₃(0001)", "series": ["Pd clusters on bare α-Al₂O₃(0001), by the number of atoms", "Clusters of 2 atoms on bare α-Al₂O₃(0001), by the metal", "Clusters of 2 Pd atoms, by the substrate"], "slab": "The slab was cut from the bulk crystal, with 4 Al–O₃–Al layers, of which the lowest is held. Its back is bare and relaxed. Its cell has 140 atoms.", "method": "Plane-wave PAW DFT, with a dipole correction, a 2×2 k-mesh and 0.03 eV of Gaussian smearing, from which the energies are extrapolated to none. r²SCAN+rVV10 (cutoff 570 eV) chose the structures. PBEsol (510 eV) and rev-vdW-DF2 (510 eV) relaxed those again wherever they give a value, with no wider search. All are on r²SCAN+rVV10's lattice. HSE06+D3(BJ) (510 eV) gives single points on r²SCAN+rVV10's structures. In the DFT code each final energy had a search for lower electronic states with collinear spins, which doesn't try every magnetic order. There is no spin–orbit, zero-point or thermal term, and no vibrations were calculated. The free atom is in each method's lowest state, which needn't be the real atom's.", "search": "The learned potentials PET-MAD-S v1.6.0 and PET-OMat-S v1.0.0 (with D3) and a third one relaxed 350 random, grown and altered starts, and any that split or came within 4.3 Å of its periodic image was dropped. r²SCAN+rVV10 at 450 eV on a 1×1 k-mesh shifted off Γ began to relax 9 of their low structures, and went on with 5, of which 2 had the full settings. A potential also chose some of the relaxations' steps, but every structure here ends on DFT's own forces (at most 0.06 eV/Å, or 0.08 in the other relaxed methods).", "definitions": "A cluster is heaped if an atom sits on top of others, or stands over 1.2 Å above one and clearly further from the slab, so an upright one counts. Any other is called flat, and can be tilted, puckered or even three-dimensional. Either may be a saddle. One under which a bond of the slab has parted counts apart, as reacted. Reactions, alloying and defects weren't searched for. But for their difference, the energies are of the lower of flat and heaped, and a positive binding is a gain.", "known_errors": "This method missed our own marks against measurements. In r²SCAN+rVV10, dimers' binding on metals had a median error of 47% (0.09 eV; always guessing the measured median gives 34%), too strong in 6 of 14, with the right sign in 10 of 11 changes over 0.1 eV. Lone atoms' binding, nearly all on metals, had a median error of 26% (0.53 eV; always guessing the measured median gives 15%), too strong in 21 of 26, with the right sign in 48 of 62 changes over 0.1 eV. Whether the flat cluster of six is the lower gave the observed wetting in 50 of 59 pairs, and wrongly said 'wets' in 9 and 'does not wet' in 0, while guessing that metals alone are wetted gets 50. No nitride, silica or passivated face was among these. A search of twice the effort from another seed, on 25 random pairs of this sort, ended over 0.1 eV lower for 8 of 129 structures and as much higher for 1 (by at most 1.2 eV, or 11% of that one's binding against free atoms). It found 6 forms that the first hadn't, and missed 3. With a denser mesh (and a metal one layer thicker) or a wider sheet, the binding per atom of 12 clusters of four against free atoms moved by at most 0.09 eV (2%). Heaped less flat moved by at most 0.11 eV (10% of its mean size), but for one case whose new search missed the lowest heap, by 2.0 eV.", "doubts": ["Bulk Pd is magnetic in r²SCAN+rVV10, which the real metal isn't."], "note": "Its flat form's atoms differ in height by 1.2 Å, so that form isn't a level layer.", "energies_eV": {"binding per atom, against lone adatoms": {"r²SCAN+rVV10": 0.35, "PBEsol": 0.43, "rev-vdW-DF2": 0.34, "HSE06+D3(BJ)": 0.19}, "binding of the last atom, against a lone adatom": {"r²SCAN+rVV10": 0.7, "PBEsol": 0.85, "rev-vdW-DF2": 0.69, "HSE06+D3(BJ)": 0.39}, "energy per atom over the bulk metal": {"r²SCAN+rVV10": 2.25, "PBEsol": 2.32, "rev-vdW-DF2": 2.07}, "binding per atom, against free atoms": {"r²SCAN+rVV10": 2.19, "PBEsol": 2.13, "rev-vdW-DF2": 1.96, "HSE06+D3(BJ)": 1.74}}, "agreement_on_the_sign": {"binding per atom, against lone adatoms": "all 4 methods agree"}, "forms_not_found": {"heaped": "Of the heaped structures that r²SCAN+rVV10 followed, 1 became flat."}, "structures_in_r²SCAN+rVV10": {"surface_cell_ang": [[12.58, 0.0], [-6.29, 10.89]], "flat": {"shape": "a line", "raised_atoms": 0, "distances_between_neighbours_ang": [2.53], "each_atom's_nearest_in_the_slab_ang": ["Al 2.38", "O 2.09, O 2.31"], "heights_over_the_clean_slab's_highest_atom_but_H_ang": [2.79, 1.6], "largest_move_of_a_slab_atom_but_H_ang": 0.48, "bader_charge_e": -0.18, "atoms'_Hirshfeld_moments_muB": [0.2, -0.3], "moment_of_the_cell_muB": 0.0, "highest_filled_and_lowest_empty_level_on_the_mesh_from_the_vacuum_eV": [-4.66, -3.94], "binding_within_the_cluster_lifted_off_and_frozen_eV": 1.54, "binding_of_that_frozen_cluster_to_the_slab_eV": 2.83, "distance_to_its_periodic_image_ang": 10.5, "atoms_from_its_middle_ang": ["Pd -0.25 -1.09 0.60", "Pd 0.25 1.09 -0.60"], "nearest_slab_atoms_ang": ["O -0.29 0.12 -2.37", "O 0.61 2.56 -2.34", "Al -0.05 -1.55 -1.73", "O 2.23 0.56 -2.37", "Al -0.97 3.17 -2.11", "Al 0.86 1.07 -3.59", "O -2.24 2.08 -2.36"]}}, "states_in_HSE06+D3(BJ)": {"flat": {"moment_of_the_cell_muB": 0.0, "highest_filled_and_lowest_empty_level_on_the_mesh_from_the_vacuum_eV": [-5.26, -3.48]}, "clean slab": {"band_edges_from_the_vacuum_on_a_3x3_mesh_through_Gamma_eV": [-7.36, -1.19]}}, "lone_adatom": {"binding_against_the_free_atom_eV": {"r²SCAN+rVV10": 1.84, "PBEsol": 1.7, "rev-vdW-DF2": 1.61, "HSE06+D3(BJ)": 1.55}, "in_r²SCAN+rVV10": {"each_atom's_nearest_in_the_slab_ang": ["O 2.12, Al 2.38"], "heights_over_the_clean_slab's_highest_atom_but_H_ang": [1.91], "largest_move_of_a_slab_atom_but_H_ang": 0.33, "bader_charge_e": -0.1, "atoms'_Hirshfeld_moments_muB": [0.0], "moment_of_the_cell_muB": 0.0, "highest_filled_and_lowest_empty_level_on_the_mesh_from_the_vacuum_eV": [-4.72, -2.92]}}, "free_atom's_unpaired_electrons": {"r²SCAN+rVV10": 0.0, "PBEsol": 0.0, "rev-vdW-DF2": 0.0, "HSE06+D3(BJ)": 0.0}, "bulk_metal_cohesive_energy_eV": {"r²SCAN+rVV10": 4.44, "PBEsol": 4.44, "rev-vdW-DF2": 4.02}, "clean_slab_in_r²SCAN+rVV10": {"band_edges_from_the_vacuum_on_a_3x3_mesh_through_Gamma_eV": [-6.64, -1.28]}, "run_times": ["relaxations with a learned potential, and not DFT, 4 runs (141 to 142 atoms): 1 to 18 s each on one shared H100.", "search for a cluster's structures on the learned potential PET-MAD-S v1.6.0, 2 runs (141 to 142 atoms): 251 to 591 s each on 8 vCPUs (AMD EPYC, Intel Xeon).", "search for a cluster's structures on the learned potential PET-OMat-S v1.0.0, 2 runs (141 to 142 atoms): 213 to 620 s each on 8 vCPUs (AMD EPYC, Intel Xeon).", "r²SCAN+rVV10 points of a first look at a cluster, in the DFT code, 7 runs (141 to 142 atoms): 84 to 447 s each on 8 vCPUs (AMD EPYC, AMD EPYC 9755, Intel Xeon).", "r²SCAN+rVV10 points of a first look at a cluster (first steps chosen on PET-MAD-S v1.6.0, corrected to them), in the DFT code, 4 runs (141 to 142 atoms): 144 to 306 s each on 8 vCPUs (AMD EPYC, AMD EPYC 9755).", "r²SCAN+rVV10 points of a first look at a cluster (first steps chosen on PET-OMat-S v1.0.0, corrected to them), in the DFT code, 4 runs (141 to 142 atoms): 180 to 495 s each on 8 vCPUs (AMD EPYC, AMD EPYC 9755, Intel Xeon).", "r²SCAN+rVV10 points that relax a cluster (first steps chosen on PET-MAD-S v1.6.0, corrected to them), in the DFT code, 2 runs (141 to 142 atoms): 153 to 205 s each on 8 vCPUs (AMD EPYC, Intel Xeon).", "r²SCAN+rVV10 points that relax a cluster, in the DFT code, 3 runs (142 atoms): 331 to 1,183 s each on 8 vCPUs (AMD EPYC, Intel Xeon).", "r²SCAN+rVV10 points that relax a cluster, with the search for lower states (first steps chosen on PET-MAD-S v1.6.0, corrected to them), in the DFT code, 3 runs (141 to 142 atoms): 563 to 803 s each on 16 vCPUs (AMD EPYC, Intel Xeon, Intel Xeon 6975P-C).", "PBEsol points that relax a cluster, with the search for lower states (first steps chosen on PET-MAD-S v1.6.0, corrected to them), in the DFT code (142 atoms): 651 s on 16 vCPUs (Intel Xeon).", "rev-vdW-DF2 points that relax a cluster, with the search for lower states (first steps chosen on PET-MAD-S v1.6.0, corrected to them), in the DFT code (142 atoms): 739 s on 16 vCPUs (Intel Xeon Platinum 8488C).", "HSE06+D3(BJ) single point of a cluster on its slab, with the search for lower states, in the DFT code, 2 runs (141 to 142 atoms): 1,430 to 1,642 s each on 32 vCPUs (AMD EPYC 9755, Intel Xeon).", "r²SCAN+rVV10 single points of a cluster lifted off its slab, with the search for lower states, in the DFT code (2 atoms): 114 s on 8 vCPUs (AMD EPYC 9755).", "r²SCAN+rVV10 relaxation of a clean slab (140 atoms): 141 s on 16 vCPUs (AMD EPYC).", "test of whether clusters break a slab's bonds, on the learned potential PET-MAD-S v1.6.0 (144 atoms): 203 s on 4 vCPUs (Intel Xeon).", "test of whether clusters break a slab's bonds, on the learned potential PET-OMat-S v1.0.0 (144 atoms): 138 s on 4 vCPUs (Intel Xeon).", "drawing of a cluster's random starts, 14 runs (141 to 146 atoms): 1 to 4 s each on 4 vCPUs (AMD EPYC, Intel Xeon).", "r²SCAN+rVV10 points that relax a cluster (first steps chosen on PET-OMat-S v1.0.0, corrected to them), in the DFT code, 2 runs (141 atoms): 54 to 190 s each on 8 vCPUs (AMD EPYC).", "r²SCAN+rVV10 points that relax a cluster, with the search for lower states (first steps chosen on PET-OMat-S v1.0.0, corrected to them), in the DFT code (141 atoms): 323 s on 16 vCPUs (AMD EPYC).", "PBEsol relaxation of a clean slab, 2 runs (140 atoms): 16 to 102 s each on 16 vCPUs (AMD EPYC).", "PBEsol points that relax a cluster, with the search for lower states (first steps chosen on PET-OMat-S v1.0.0, corrected to them), in the DFT code (141 atoms): 183 s on 16 vCPUs (Intel Xeon).", "rev-vdW-DF2 relaxation of a clean slab, 2 runs (140 atoms): 31 to 101 s each on 16 vCPUs (AMD EPYC).", "rev-vdW-DF2 points that relax a cluster, with the search for lower states (first steps chosen on PET-OMat-S v1.0.0, corrected to them), in the DFT code (141 atoms): 168 s on 16 vCPUs (Intel Xeon).", "r²SCAN+rVV10 single point of a clean slab, with the search for lower states, in the DFT code (140 atoms): 116 s on 16 vCPUs (AMD EPYC).", "r²SCAN+rVV10 states of a free atom in the DFT code (1 atoms): 141 s on 8 vCPUs (AMD EPYC).", "r²SCAN+rVV10 relaxation of a bulk metal in the DFT code (1 atoms): 12 s on 8 vCPUs (AMD EPYC).", "r²SCAN+rVV10 single point of a clean slab, for its band edges, in the DFT code (140 atoms): 9 s on one H200.", "PBEsol single point of a clean slab, with the search for lower states, in the DFT code (140 atoms): 68 s on 16 vCPUs (AMD EPYC).", "PBEsol states of a free atom in the DFT code (1 atoms): 21 s on 8 vCPUs (AMD EPYC).", "PBEsol relaxation of a bulk metal in the DFT code (1 atoms): 9 s on 8 vCPUs (AMD EPYC).", "rev-vdW-DF2 single point of a clean slab, with the search for lower states, in the DFT code (140 atoms): 81 s on 16 vCPUs (AMD EPYC).", "rev-vdW-DF2 states of a free atom in the DFT code (1 atoms): 38 s on 8 vCPUs (AMD EPYC).", "rev-vdW-DF2 relaxation of a bulk metal in the DFT code (1 atoms): 10 s on 8 vCPUs (AMD EPYC).", "HSE06+D3(BJ) single point of a clean slab, with the search for lower states, in the DFT code (140 atoms): 42 s on one H200.", "HSE06+D3(BJ) states of a free atom in the DFT code (1 atoms): 50 s on 8 vCPUs (Intel Xeon).", "HSE06+D3(BJ) single point of a clean slab, for its band edges, in the DFT code (140 atoms): 13 s on one H200."]}